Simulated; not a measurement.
{"formula": "Ba9Ga4", "space_group": "I4/m", "property": "magnetic ground state among collinear orders", "method": {"name": "r²SCAN", "program": "dft", "known_error": "On metals with no moment on V to Ni or in an f shell in our tests, it told rightly whether a magnet has a net moment or is an antiferromagnet in 4 of 7, gave moments to 7 of 18 that have no magnetic order, and made weak magnets' moments several times too large. Its competing phases and elements may have used any of our builds. Put on one zero, their energies agreed within 0.13 meV per atom in nine of ten, but about one magnetic run in fifty ended in another state."}, "notes": ["The moments are spins alone, and a site's is that within a sphere whose radius is about 0.4 of its atom's shortest bond."], "caution": "Some of these results are doubtful; see the notes after them.", "structure": {"cell": {"a": 13.671, "c": 5.776}, "sites": [["Ba", "2a", 0, 0, 0], ["Ba", "8h", 0.1134, 0.3688, 0], ["Ba", "8h", 0.3129, 0.6161, 0], ["Ga", "8h", 0.0992, 0.7598, 0]], "relaxed_in": "r²SCAN", "starting_structure": "a guess, made by putting other elements into another crystal's structure, and relaxing or resizing it with learned potentials"}, "values": {"magnetic_order": "ferromagnetic", "kind_of_order_is_decided_in_this_method": false, "net_moment_μB_per_formula_unit": 0.48, "magnetisation_T": 0.01, "site_moments_μB": {"Ga": 0.16}, "spin_polarisation_at_fermi_level_percent": -22, "list_of_orders": [{"order": "parallel spins", "energy_meV_per_magnetic_atom": 0}, {"order": "parallel spins (no moment on Ga)", "energy_meV_per_magnetic_atom": 1.1}, {"order": "no moments", "energy_meV_per_magnetic_atom": 13.8}]}, "ground_state": {"method": "r²SCAN", "program": "dft", "energy_above_hull_meV_per_atom": 23}, "notes_on_the_results": {"notes": ["By their coarse meshes of k-points, the list's energies can be several meV off.", "The polarisation is averaged over about 0.1 eV, and is negative since it favours the minority spin.", "The magnetic order is undecided, since the lowest states are too close to rank with confidence. One of them has a net moment of 0.9 μB per formula unit, and the values are for another. DFT often gives a metal weak moments that the real one lacks, so this one's may not be real.", "No state is clearly lower than this one, of those found from 12 collinear starts. The list's distances and energies, per Ga, are from rougher runs with fewer k-points, on the structure relaxed from parallel spins. With the two compared states relaxed and with the full k-points, the best other state lies 13.2 meV per Ga higher. One rougher run, whose opposed spins are slight within the atomic spheres, ended 0.6 meV per Ga below parallel spins, and isn't counted among the other states. So parallel spins may lead by less or not at all."]}}